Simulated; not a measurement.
{"series": "Core-level shifts of the host's atoms around a guest on a site of Zn next to Mg on a site of Zn in crystalline InGaZnO₄, with Ga and Zn ordered in rows", "what_changes": "the guest and the charge, and with them at times the shape or the kind of site", "about": "These values are gathered from the members' own records, and the series may have further members that aren't given here. A pair of members is compared in the methods that have both. The methods disagree on it if two put it in opposite orders, each by more than any stated margin, and it's otherwise too close to tell if one is within that margin. Signs are counted likewise. A percentage is null where the mean size is within the margin. Agreement between methods doesn't show that they're right.", "quantities": [{"quantity": "the O 1s shift of any O that is bonded to H, or else of the defect's own O, or else of the one whose bonds it changes most, or if our count of bonds finds none, of the one within 5.5 Å that has the largest initial-state shift, against its own site in the perfect crystal (or, if it's on none, the mean of the sites), in eV", "methods_and_checks": ["Each is a ΔSCF shift in VASP, with a whole core hole, on r²SCAN's structure in a cell of 168 sites, and is positive for a higher binding energy. A small v is a vacancy. This method missed its lab check: r²SCAN's shifts of hosts' atoms were a mean 56% off those measured for the same bonds at surfaces, at interfaces and in films, mostly too large at charged defects and too small at neutral ones, and its shifts of guests were 89% off. That of Si–H in silicon had the wrong sign, and no metal's line was checked."], "members": [{"member": "Al_Zn–Mg_Zn(+1)", "note": "The O is on or near a site of its own, 1.8 Å from the nearest part of the defect, and has 1 Al at 1.79 Å, 1 Ga at 1.92 Å and 1 Mg at 2.00 Å.", "r²SCAN": 0.6, "HSE06": 0.61, "PBEsol": 0.52}, {"member": "Li_Zn–Mg_Zn(-1)", "note": "The O is on or near a site of its own, 2.0 Å from the nearest part of the defect, and has 2 Ga at 1.87 Å, 1 Li at 2.03 Å and 1 Mg at 2.15 Å.", "r²SCAN": -0.62, "HSE06": -0.64, "PBEsol": -0.62}], "agreement": {"margin": 0.1, "all methods": {"on_each_member's_sign": {"agree": 2, "disagree": 0}, "on_each_pair's_order": {"agree": 1, "disagree": 0}}, "HSE06 against r²SCAN": {"on_each_member's_sign": {"agree": 2, "disagree": 0}, "on_each_pair's_order": {"agree": 1, "disagree": 0}, "mean_difference": -0.005, "mean_absolute_difference_as_percent_of_the_mean_size": 2.5, "mean_absolute_difference_in_changes_between_members_as_percent_of_their_mean_size": 2.5}, "PBEsol against r²SCAN": {"on_each_member's_sign": {"agree": 2, "disagree": 0}, "on_each_pair's_order": {"agree": 1, "disagree": 0}, "mean_difference": -0.04, "mean_absolute_difference_as_percent_of_the_mean_size": 6.6, "mean_absolute_difference_in_changes_between_members_as_percent_of_their_mean_size": 6.6}}}]}